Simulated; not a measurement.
{"material": "Fm-3m LaAs(100) on Pbcn MgTe₂O₅(110)", "family": "junctions of semiconductors and insulators", "design": {"substrate": "MgTe2O5", "film": "LaAs", "fit": 1}, "method": "Our DFT code. r²SCAN+rVV10 with PAW at 480 eV and a dipole correction, on two stoichiometric slabs that meet at one interface, in vacuum. A metal's slab is about 12 Å thick, and another's about 18 to 22 Å, or less in the densest crystals. The learned potential PET-MAD, with D3, thins the strained film, relaxes each slab's far face, and searches the placings of a few stored endings. It moves a magnetic metal, and some other magnets, only as a whole, and those thin as a usual metal does. For up to three pairs of endings, DFT then relaxes up to 6 Å on each side of the interface, with the rest of the film rigid, and the same atoms of each slab alone. The values are those of the pair with the highest work of separation less the cost of its two cuts, which is the potential's less what the bare slabs gain in DFT. Band edges are the unstrained bulk crystals' in HSE06, plus spin–orbit shifts from r²SCAN in VASP where an element is as heavy as Cu (in a magnet, only with Se, Br, Te or I). They are lined up by the atoms' potentials in each slab's middle, and followed to the interface along any field there. Where a metal's carriers enter r²SCAN's own bands, they are read just behind the relaxed atoms. The crystals were relaxed once beforehand in VASP's r²SCAN+rVV10, and PET-MAD ranked their faces.", "check_against_measurements": {"summary": "The valence offsets were compared with published measurements on 103 pairs, whatever face was measured, and the conduction offsets on 40, many of them derived from measured gaps. They were 0.91 and 0.93 eV off (root mean square). Half of the valence offsets were within 0.38 eV, but 19 missed by over 1 eV, and the worst by 3.9 eV. Sorted afterwards, those with a face that is said to be made neutral by a partly filled plane, or with a warning of a field, did no better than predicting no change, and those with a gap of over 6 eV were about 1.2 eV off. The work and the dipole are unchecked. About a fifth of the library was added after this comparison: most of its magnets, ordered alloys and semimetals, every crystal of over 24 atoms, and those with Pr, Nd or a noble gas.", "properties": {"valence offset": {"bar": "missed, with a mean error in a change of 0.92 eV, against a bar of 0.35 and 1.76 for predicting no change", "least_change_taken_as_resolved": "0.95 eV"}, "conduction offset": {"bar": "missed, with a mean error in a change of 0.70 eV, against a bar of 0.35 and 1.42 for predicting no change", "least_change_taken_as_resolved": "0.95 eV"}}}, "known_limit": "Our DFT code often warns that a k-mesh, which is shifted off Γ, lacks the crystal's symmetry. For 107 bulk crystals with that warning, the HSE06 gaps were within 0.1 eV of VASP's. Its effect on the slabs is untested.", "no_result": "LaAs has no gap in HSE06 with spin–orbit coupling.", "run_times": ["r²SCAN+rVV10 potentials and edges of a bulk crystal in our DFT code, 2 runs (2 to 32 atoms): 5 to 8 s each on 16 vCPUs (AMD EPYC).", "HSE06 band edges of a bulk crystal in our DFT code (32 atoms): 12 s on 60 vCPUs (AMD EPYC).", "HSE06 band edges of a bulk crystal in our DFT code (2 atoms): 5 s on 16 vCPUs (AMD EPYC).", "structure search with the learned potential PET-MAD and D3 (192 atoms): 515 s on 16 vCPUs (AMD EPYC)."]}